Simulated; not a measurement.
{"subject": "Diffusion of Mo along the coincidence interface of Ru(0001) with β-Si3N4(0001)", "series": ["Solutes and the host's own atoms diffusing along the coincidence interface of Ru(0001) with β-Si3N4(0001), in which the moving element changes", "Diffusion of Mo along interfaces of Ru (hcp), in which the liner or cap changes"], "method": "Plane-wave PAW r²SCAN, at a cutoff of 510 eV, with no spin–orbit coupling, zero-point energy, tunnelling or entropy. The periodic cell has 318 sites and one defect, 13.5 Å from its images. Its size is fixed, as are the atoms at its second interface, 12.5 Å away. The perfect crystal's cell has 96 sites, and meshes that are about as dense. A learned potential proposed the defect's forms and the hops between them, some of several atoms at once, from 4.5 Å into the Ru, where heights are negative, to 1.0 Å beyond the interface. The guest wasn't tried on the sites of the Si3N4 or inside that, where it may lie lower. An optimiser of ours then relaxed on r²SCAN's forces the forms that might be lowest, and the forms and saddles of the lowest routes, aiming at 0.03 eV/Å, on 2 k-points and with a Gaussian smearing of 0.25 eV. Those runs had no spin. It passed by those of the host's hops that the potential, corrected by the case's DFT results, put about 0.3 eV or more under their route's top. Hops in which atoms pass from site to site in a ring round the cell were left out. Each relaxed hop was traced from end to end, in steps that move no atom by more than about 1 Å, so a short one may have no points but its ends and its top. No frequencies were calculated. Each energy is a single point on 16 k-points, with a search for lower electronic states, extrapolated from a smearing of 0.15 eV. There the program solves a few k-points and interpolates to the rest, and the search's trials take a coarser mesh. The other methods are such single points on r²SCAN's deciding structures, on 16 k-points, scaled to their own volume of Ru: PBEsol (480 eV, lengths × 0.9954) and RPBE (480 eV, lengths × 1.0116). Lengths, charges and moments are r²SCAN's. A route is a chain of hops that carries Mo on without end, at least partly along the named direction, and its migration barrier is its highest point over that defect's lowest form. A guest and its vacancy or extra atom travel together, within about half the cell's width, so routes on which they part are left out. Each activation energy counts from the lowest state in its own cell, so where the interface binds the mover it can have a higher one than the crystal and still carry more. An activation energy adds the cost of forming that defect from the lowest state of Mo in the same cell, with the host's atoms taken from or given to the perfect crystal.", "known_errors": "In random cases without a gap, a second search, twice as hard and on another potential, changed the easiest direction's value by 0.03 eV on average (2% of the mean value), and by over 0.1 eV in 4 of 32, and the other direction's by 0.02 eV on average (1% of the mean value), and by over 0.1 eV in 3 of 32. In tests, mostly of metals' grain boundaries, a new search in a cell of about twice the area changed the easiest direction's value by 0.15 eV on average (8% of the mean value), and by over 0.1 eV in 7 of 12, and the other direction's by 0.13 eV on average (6% of the mean value), and by over 0.1 eV in 3 of 11. One ordered boundary or interface at 0 K isn't a real one, which is more disordered and has many routes.", "lab_check": "This sort missed its lab check, of activation energies along wires' interfaces. Differences between liners or caps were off by 0.39 eV, or 128% of their measured size. Real liners and caps are often amorphous, and ours are crystals.", "clean_interface": {"method": "r²SCAN", "surface_cells_of_wire_and_partner": [25, 3], "angle_between_their_shortest_lattice_vectors_deg": 30.0, "wire_strain_percent": 0, "partner_principal_strains_percent": [2.6, 2.6], "wire_thickness_A": 12.5, "partner_thickness_A": 12.0, "wire_atoms_in_a_full_layer": 25, "wire_atoms_added_at_the_interface": 0, "wires_outer_layers": [{"atoms": 25, "spacing_from_the_partners_first_layer_A": 2.01}], "pairs_across_the_interface": {"Ru-N": {"shortest_A": 2.09, "within_2.6_A": {"pairs_per_nm2": 11.4, "mean_A": 2.26}}, "Ru-Si": {"shortest_A": 2.3, "within_3.08_A": {"pairs_per_nm2": 17.1, "mean_A": 2.69}}}, "work_of_separation_J_m2": 2.63, "work_of_parting_one_layer_within_the_wire_J_m2": 5.14, "found_by": "learned potentials' searches over translations and the number of the wire's atoms, with the lowest forms relaxed in r²SCAN. The orientation and termination were chosen, and the interface was kept sharp."}, "in_the_perfect_crystal": [{"defect": "Mo on a site", "searched": {"PET-MAD": {"starts": 5, "forms": 1}, "r²SCAN": {"forms": 1}}, "forms": [{"form": "A", "Mo": {"neighbours_A": {"Ru": [2.65, 2.65, 2.65, 2.65, 2.65, 2.65, 2.72, 2.72, 2.72, 2.72, 2.72, 2.72]}, "next_atom_beyond_those_A": 3.78, "Voronoi_volume_A3": 13.7, "from_the_nearest_Ru_site_A": 0.0, "Bader_charge_e": 0.85}, "over_the_lowest_form_eV": {"r²SCAN": 0.0}}], "lowest_form_over_the_lowest_state_of_Mo_here_eV": {"r²SCAN": 0.0, "PBEsol": 0.0, "RPBE": 0.0}}, {"defect": "Mo in place of Ru, with one Ru vacancy", "searched": {"PET-MAD": {"starts": 40, "forms": 15, "paths": 56}, "r²SCAN": {"forms": 11, "paths": 4, "further_tops_looked_at": 10}}, "forms": [{"form": "A", "Mo": {"neighbours_A": {"Ru": [2.64, 2.65, 2.65, 2.66, 2.67, 2.68, 2.69, 2.71, 2.71, 2.72, 2.73, 2.73]}, "next_atom_beyond_those_A": 3.76, "Voronoi_volume_A3": 13.7, "from_the_nearest_Ru_site_A": 0.03, "Bader_charge_e": 0.86}, "emptiest_Ru_site_before_it_was_emptied": {"neighbours_A": {"Ru": [2.64, 2.64, 2.64, 2.64, 2.64, 2.64, 2.7, 2.7, 2.7, 2.7, 2.7, 2.7]}, "next_atom_beyond_those_A": 3.78, "Voronoi_volume_A3": 13.5}, "nearest_atom_to_that_site_now_A": 2.59, "Mo_to_that_A": 5.02, "over_the_lowest_form_eV": {"r²SCAN": 0.0}}, {"form": "B", "Mo": {"neighbours_A": {"Ru": [2.65, 2.65, 2.65, 2.65, 2.65, 2.65, 2.72, 2.72, 2.72, 2.72, 2.74, 2.74]}, "next_atom_beyond_those_A": 3.77, "Voronoi_volume_A3": 13.7, "from_the_nearest_Ru_site_A": 0.0, "Bader_charge_e": 0.87}, "emptiest_Ru_site_before_it_was_emptied": {"neighbours_A": {"Ru": [2.64, 2.64, 2.64, 2.64, 2.64, 2.64, 2.7, 2.7, 2.7, 2.7, 2.7, 2.7]}, "next_atom_beyond_those_A": 3.78, "Voronoi_volume_A3": 13.5}, "nearest_atom_to_that_site_now_A": 2.61, "Mo_to_that_A": 5.41, "over_the_lowest_form_eV": {"r²SCAN": 0.0}}, {"form": "C", "Mo": {"neighbours_A": {"Ru": [2.62, 2.62, 2.63, 2.63, 2.68, 2.69, 2.69, 2.72, 2.72, 2.78, 2.78]}, "next_atom_beyond_those_A": 3.71, "Voronoi_volume_A3": 14.9, "from_the_nearest_Ru_site_A": 0.09, "Bader_charge_e": 0.83}, "emptiest_Ru_site_before_it_was_emptied": {"neighbours_A": {"Ru": [2.64, 2.64, 2.64, 2.64, 2.64, 2.64, 2.7, 2.7, 2.7, 2.7, 2.7, 2.7]}, "next_atom_beyond_those_A": 3.78, "Voronoi_volume_A3": 13.5}, "nearest_atom_to_that_site_now_A": 2.55, "Mo_to_that_A": 2.55, "over_the_lowest_form_eV": {"r²SCAN": 0.02}}, {"form": "D", "Mo": {"neighbours_A": {"Ru": [2.65, 2.65, 2.65, 2.65, 2.65, 2.66, 2.71, 2.72, 2.72, 2.72, 2.72, 2.76]}, "next_atom_beyond_those_A": 3.77, "Voronoi_volume_A3": 13.7, "from_the_nearest_Ru_site_A": 0.01, "Bader_charge_e": 0.85}, "emptiest_Ru_site_before_it_was_emptied": {"neighbours_A": {"Ru": [2.64, 2.64, 2.64, 2.64, 2.64, 2.64, 2.7, 2.7, 2.7, 2.7, 2.7, 2.7]}, "next_atom_beyond_those_A": 3.78, "Voronoi_volume_A3": 13.5}, "nearest_atom_to_that_site_now_A": 2.6, "Mo_to_that_A": 4.65, "over_the_lowest_form_eV": {"r²SCAN": 0.07}}, {"form": "E", "Mo": {"neighbours_A": {"Ru": [2.65, 2.65, 2.65, 2.65, 2.65, 2.65, 2.72, 2.72, 2.72, 2.72, 2.73, 2.73]}, "next_atom_beyond_those_A": 3.78, "Voronoi_volume_A3": 13.7, "from_the_nearest_Ru_site_A": 0.0, "Bader_charge_e": 0.85}, "emptiest_Ru_site_before_it_was_emptied": {"neighbours_A": {"Ru": [2.64, 2.64, 2.64, 2.64, 2.64, 2.64, 2.7, 2.7, 2.7, 2.7, 2.7, 2.7]}, "next_atom_beyond_those_A": 3.78, "Voronoi_volume_A3": 13.5}, "nearest_atom_to_that_site_now_A": 2.61, "Mo_to_that_A": 6.02, "over_the_lowest_form_eV": {"r²SCAN": 0.08}}], "lowest_form_over_the_lowest_state_of_Mo_here_eV": {"r²SCAN": 2.81, "PBEsol": 3.04, "RPBE": 2.65}, "main_hops": [{"hop": 1, "between_forms": ["C", "C"], "atoms_that_move_A": [["Mo", 2.46]], "Mo_at_the_top": {"neighbours_A": {"Ru": [2.45, 2.45, 2.45, 2.45]}, "next_atom_beyond_those_A": 2.99, "Voronoi_volume_A3": 17.3, "Bader_charge_e": 0.84}, "top_over_its_two_ends_eV": {"r²SCAN": [1.59, 1.59]}, "top_over_the_lowest_form_eV": {"r²SCAN": 1.61}}, {"hop": 2, "between_forms": ["C", "D"], "atoms_that_move_A": [["Ru", 2.67]], "Ru_at_the_top": {"neighbours_A": {"Ru": [2.39, 2.44, 2.44, 2.54, 2.8, 2.81, 2.84, 2.84]}, "next_atom_beyond_those_A": 3.45, "Voronoi_volume_A3": 16.7, "Bader_charge_e": 0.08}, "top_over_its_two_ends_eV": {"r²SCAN": [2.31, 2.27]}, "top_over_the_lowest_form_eV": {"r²SCAN": 2.34}}, {"hop": 3, "between_forms": ["E", "B"], "atoms_that_move_A": [["Ru", 2.58]], "Ru_at_the_top": {"neighbours_A": {"Ru": [2.45, 2.45, 2.45, 2.45]}, "next_atom_beyond_those_A": 2.94, "Voronoi_volume_A3": 17.2, "Bader_charge_e": 0.08}, "top_over_its_two_ends_eV": {"r²SCAN": [2.3, 2.37]}, "top_over_the_lowest_form_eV": {"r²SCAN": 2.37}}, {"hop": 4, "between_forms": ["E", "D"], "atoms_that_move_A": [["Ru", 2.68]], "Ru_at_the_top": {"neighbours_A": {"Ru": [2.39, 2.44, 2.44, 2.55, 2.79, 2.81, 2.81, 2.82]}, "next_atom_beyond_those_A": 3.47, "Voronoi_volume_A3": 16.7, "Bader_charge_e": 0.09}, "top_over_its_two_ends_eV": {"r²SCAN": [2.37, 2.38]}, "top_over_the_lowest_form_eV": {"r²SCAN": 2.45}}], "lowest_route_in_any_direction": {"hops_in_a_repeat": 14, "repeat_A": 4.26, "highest_hop": 4, "migration_barrier_eV": {"r²SCAN": 2.45, "PBEsol": 2.52, "RPBE": 2.25}}}, {"defect": "Mo as an interstitial, or on a site beside an interstitial Ru atom", "not_calculated": "The learned potential put this defect's forms, and any routes that it found, over 1 eV above another's."}], "at_the_interface": [{"defect": "Mo on a site", "searched": {"PET-MAD": {"starts": 34, "forms": 18}, "r²SCAN": {"forms": 5}}, "forms": [{"form": "A", "Mo": {"height_A": -0.88, "neighbours_A": {"N": [2.1]}, "next_atom_beyond_those_A": 2.6, "Voronoi_volume_A3": 14.5, "from_the_nearest_Ru_site_A": 0.11, "Bader_charge_e": 1.02}, "over_the_lowest_form_eV": {"r²SCAN": 0.0}}, {"form": "B", "Mo": {"height_A": -0.89, "neighbours_A": {"N": [2.15]}, "next_atom_beyond_those_A": 2.62, "Voronoi_volume_A3": 14.2, "from_the_nearest_Ru_site_A": 0.04, "Bader_charge_e": 1.01}, "over_the_lowest_form_eV": {"r²SCAN": 0.07}}], "lowest_form_over_the_lowest_state_of_Mo_here_eV": {"r²SCAN": 0.0, "PBEsol": 0.0, "RPBE": 0.0}}, {"defect": "Mo in place of Ru, with one Ru vacancy", "searched": {"PET-MAD": {"starts": 292, "forms": 270, "paths": 302}, "r²SCAN": {"forms": 37, "paths": 24, "further_tops_looked_at": 2}}, "forms": [{"form": "A", "Mo": {"height_A": -0.9, "neighbours_A": {"N": [2.09]}, "next_atom_beyond_those_A": 2.59, "Voronoi_volume_A3": 15.1, "from_the_nearest_Ru_site_A": 0.11, "Bader_charge_e": 1.0}, "emptiest_Ru_site_before_it_was_emptied": {"height_A": -1.07, "neighbours_A": {"N": [2.23], "Si": [2.38], "Ru": [2.52, 2.59, 2.62, 2.65, 2.68, 2.7, 2.78, 2.82, 2.82]}, "next_atom_beyond_those_A": 3.02, "Voronoi_volume_A3": 13.0}, "nearest_atom_to_that_site_now_A": 2.15, "Mo_to_that_A": 2.77, "over_the_lowest_form_eV": {"r²SCAN": 0.0}}, {"form": "B", "Mo": {"height_A": -0.88, "neighbours_A": {"N": [2.11]}, "next_atom_beyond_those_A": 2.63, "Voronoi_volume_A3": 14.0, "from_the_nearest_Ru_site_A": 0.08, "Bader_charge_e": 1.04}, "emptiest_Ru_site_before_it_was_emptied": {"height_A": -1.07, "neighbours_A": {"N": [2.23], "Si": [2.38], "Ru": [2.52, 2.59, 2.62, 2.65, 2.68, 2.7, 2.78, 2.82, 2.82]}, "next_atom_beyond_those_A": 3.02, "Voronoi_volume_A3": 13.0}, "nearest_atom_to_that_site_now_A": 2.13, "Mo_to_that_A": 4.43, "over_the_lowest_form_eV": {"r²SCAN": 0.02}}, {"form": "C", "Mo": {"height_A": -0.9, "neighbours_A": {"N": [2.14]}, "next_atom_beyond_those_A": 2.63, "Voronoi_volume_A3": 15.1, "from_the_nearest_Ru_site_A": 0.04, "Bader_charge_e": 1.01}, "emptiest_Ru_site_before_it_was_emptied": {"height_A": -1.03, "neighbours_A": {"Ru": [2.54, 2.54, 2.54, 2.61, 2.61, 2.61, 2.72, 2.72, 2.72]}, "next_atom_beyond_those_A": 3.2, "Voronoi_volume_A3": 15.0}, "nearest_atom_to_that_site_now_A": 2.52, "Mo_to_that_A": 2.69, "over_the_lowest_form_eV": {"r²SCAN": 0.06}}, {"form": "D", "Mo": {"height_A": -0.88, "neighbours_A": {"N": [2.09]}, "next_atom_beyond_those_A": 2.61, "Voronoi_volume_A3": 15.8, "from_the_nearest_Ru_site_A": 0.12, "Bader_charge_e": 0.99}, "emptiest_Ru_site_before_it_was_emptied": {"height_A": -0.98, "neighbours_A": {"N": [2.15], "Ru": [2.56, 2.62, 2.62, 2.63, 2.64, 2.69, 2.7, 2.82, 2.82]}, "next_atom_beyond_those_A": 3.19, "Voronoi_volume_A3": 14.2}, "nearest_atom_to_that_site_now_A": 2.3, "Mo_to_that_A": 2.85, "over_the_lowest_form_eV": {"r²SCAN": 1.1}}, {"form": "E", "Mo": {"height_A": -0.89, "neighbours_A": {"N": [2.09]}, "next_atom_beyond_those_A": 2.58, "Voronoi_volume_A3": 15.7, "from_the_nearest_Ru_site_A": 0.1, "Bader_charge_e": 1.0}, "emptiest_Ru_site_before_it_was_emptied": {"height_A": -0.98, "neighbours_A": {"N": [2.15], "Ru": [2.56, 2.62, 2.62, 2.63, 2.64, 2.69, 2.7, 2.82, 2.82]}, "next_atom_beyond_those_A": 3.19, "Voronoi_volume_A3": 14.2}, "nearest_atom_to_that_site_now_A": 2.31, "Mo_to_that_A": 2.81, "over_the_lowest_form_eV": {"r²SCAN": 1.12}}], "lowest_form_over_the_lowest_state_of_Mo_here_eV": {"r²SCAN": 1.11, "PBEsol": 1.18, "RPBE": 1.08}, "main_hops": [{"hop": 1, "between_forms": ["E", "D"], "atoms_that_move_A": [["Mo", 2.84]], "Mo_at_the_top": {"height_A": -0.1, "neighbours_A": {"N": [2.16, 2.39, 2.61], "Ru": [2.37, 2.52], "Si": [2.79]}, "next_atom_beyond_those_A": 3.01, "Voronoi_volume_A3": 16.2, "Bader_charge_e": 1.21}, "top_over_its_two_ends_eV": {"r²SCAN": [1.46, 1.48]}, "top_over_the_lowest_form_eV": {"r²SCAN": 2.58}}, {"hop": 2, "between_forms": ["one that isn't listed", "one that isn't listed"], "atoms_that_move_A": [["Mo", 2.51]], "Mo_at_the_top": {"height_A": -1.84, "neighbours_A": {"Ru": [2.43, 2.45, 2.52, 2.53, 2.72, 2.72]}, "next_atom_beyond_those_A": 3.03, "Voronoi_volume_A3": 17.2, "Bader_charge_e": 0.86}, "top_over_the_lowest_form_eV": {"r²SCAN": 2.6}}, {"hop": 3, "between_forms": ["A", "one that isn't listed"], "atoms_that_move_A": [["Ru", 2.55]], "Ru_at_the_top": {"height_A": -1.88, "neighbours_A": {"Ru": [2.33, 2.42, 2.56, 2.64, 2.68], "Mo": [2.5], "Si": [2.94]}, "next_atom_beyond_those_A": 3.15, "Voronoi_volume_A3": 16.0, "Bader_charge_e": -0.04}, "top_over_the_lowest_form_eV": {"r²SCAN": 2.6}}], "lowest_route_along_[2-1-10]": {"hops_in_a_repeat": 38, "repeat_A": {"[2-1-10]": 13.52, "[01-10]": 0.0}, "highest_hop": 3, "migration_barrier_eV": {"r²SCAN": 2.6, "PBEsol": 2.76, "RPBE": 2.41}}, "lowest_route_along_[01-10]": {"hops_in_a_repeat": 38, "repeat_A": {"[2-1-10]": 6.76, "[01-10]": 11.71}, "highest_hop": 3, "migration_barrier_eV": {"r²SCAN": 2.6, "PBEsol": 2.76, "RPBE": 2.41}}}, {"defect": "Mo as an interstitial, or on a site beside an interstitial Ru atom", "searched": {"PET-MAD": {"starts": 270, "forms": 92, "paths": 889}, "r²SCAN": {"forms": 15, "paths": 11, "further_tops_looked_at": 3}}, "forms": [{"form": "A", "Mo": {"height_A": -0.9, "neighbours_A": {"N": [2.19]}, "next_atom_beyond_those_A": 2.63, "Voronoi_volume_A3": 14.7, "from_the_nearest_Ru_site_A": 0.08, "Bader_charge_e": 1.0}, "Ru_atom_farthest_off_a_site": {"height_A": 1.01, "neighbours_A": {"N": [2.03, 2.2, 2.26], "Si": [2.4], "Ru": [2.48, 2.59, 2.62]}, "next_atom_beyond_those_A": 2.84, "Voronoi_volume_A3": 14.2, "from_the_nearest_Ru_site_A": 2.47}, "Mo_to_that_A": 3.39, "host_atoms_well_off_their_sites": 2, "over_the_lowest_form_eV": {"r²SCAN": 0.0}}, {"form": "B", "Mo": {"height_A": -0.91, "neighbours_A": {"N": [2.18]}, "next_atom_beyond_those_A": 2.63, "Voronoi_volume_A3": 14.6, "from_the_nearest_Ru_site_A": 0.08, "Bader_charge_e": 1.0}, "Ru_atom_farthest_off_a_site": {"height_A": 0.98, "neighbours_A": {"N": [2.09, 2.15, 2.4], "Si": [2.31], "Ru": [2.43, 2.62]}, "next_atom_beyond_those_A": 2.69, "Voronoi_volume_A3": 14.0, "from_the_nearest_Ru_site_A": 2.22}, "Mo_to_that_A": 3.36, "host_atoms_well_off_their_sites": 1, "over_the_lowest_form_eV": {"r²SCAN": 0.87}}, {"form": "C", "Mo": {"height_A": 0.32, "neighbours_A": {"N": [2.02, 2.16], "Ru": [2.17, 2.21]}, "next_atom_beyond_those_A": 2.56, "Voronoi_volume_A3": 12.4, "from_the_nearest_Ru_site_A": 1.83, "Bader_charge_e": 1.11}, "over_the_lowest_form_eV": {"r²SCAN": 1.62}}, {"form": "D", "Mo": {"height_A": -1.13, "neighbours_A": {"Ru": [2.22, 2.47, 2.51, 2.54, 2.58, 2.68, 2.71, 2.85, 2.93]}, "next_atom_beyond_those_A": 2.94, "Voronoi_volume_A3": 13.6, "from_the_nearest_Ru_site_A": 0.36, "Bader_charge_e": 0.87}, "Ru_atom_farthest_off_a_site": {"height_A": 0.41, "neighbours_A": {"N": [2.0, 2.13], "Mo": [2.22], "Ru": [2.26], "Si": [2.44]}, "next_atom_beyond_those_A": 2.63, "Voronoi_volume_A3": 12.5, "from_the_nearest_Ru_site_A": 1.91}, "Mo_to_that_A": 2.22, "host_atoms_well_off_their_sites": 1, "over_the_lowest_form_eV": {"r²SCAN": 1.77}}, {"form": "E", "Mo": {"height_A": -0.95, "neighbours_A": {"N": [2.22], "Ru": [2.48, 2.59, 2.63, 2.65, 2.65, 2.68, 2.73, 2.73, 2.84]}, "next_atom_beyond_those_A": 3.0, "Voronoi_volume_A3": 13.7, "from_the_nearest_Ru_site_A": 0.07, "Bader_charge_e": 1.0}, "Ru_atom_farthest_off_a_site": {"height_A": 0.82, "neighbours_A": {"N": [2.07, 2.14, 2.15, 2.3], "Si": [2.28, 2.4, 2.63], "Ru": [2.4, 2.7], "Mo": [2.48]}, "next_atom_beyond_those_A": 3.22, "Voronoi_volume_A3": 11.0, "from_the_nearest_Ru_site_A": 2.23}, "Mo_to_that_A": 2.48, "host_atoms_well_off_their_sites": 1, "over_the_lowest_form_eV": {"r²SCAN": 2.17}}], "lowest_form_over_the_lowest_state_of_Mo_here_eV": {"r²SCAN": 1.05, "PBEsol": 1.02, "RPBE": 1.1}, "main_hops": [{"hop": 1, "between_forms": ["C", "D"], "atoms_that_move_A": [["Mo", 2.12], ["Ru", 2.08]], "Mo_at_the_top": {"height_A": -0.25, "neighbours_A": {"N": [1.89], "Ru": [2.19, 2.25, 2.41]}, "next_atom_beyond_those_A": 2.76, "Voronoi_volume_A3": 13.1, "Bader_charge_e": 0.99}, "top_over_its_two_ends_eV": {"r²SCAN": [2.16, 2.0]}, "top_over_the_lowest_form_eV": {"r²SCAN": 3.77}}, {"hop": 2, "between_forms": ["B", "E"], "atoms_that_move_A": [["Ru", 2.91]], "Ru_at_the_top": {"height_A": 0.45, "neighbours_A": {"N": [1.93, 2.36], "Si": [2.26, 2.43], "Mo": [2.31], "Ru": [2.35, 2.55]}, "next_atom_beyond_those_A": 2.9, "Voronoi_volume_A3": 13.1, "Bader_charge_e": -0.13}, "top_over_its_two_ends_eV": {"r²SCAN": [3.02, 1.72]}, "top_over_the_lowest_form_eV": {"r²SCAN": 3.89}}], "lowest_route_along_[2-1-10]": {"hops_in_a_repeat": 16, "repeat_A": {"[2-1-10]": 13.52, "[01-10]": 0.0}, "highest_hop": 2, "migration_barrier_eV": {"r²SCAN": 3.89, "PBEsol": 4.13, "RPBE": 3.54}}, "lowest_route_along_[01-10]": {"hops_in_a_repeat": 16, "repeat_A": {"[2-1-10]": 6.76, "[01-10]": 11.71}, "highest_hop": 2, "migration_barrier_eV": {"r²SCAN": 3.89, "PBEsol": 4.13, "RPBE": 3.54}}}], "result": {"in the perfect crystal": {"carried_in_r²SCAN_by": "Mo in place of Ru, with one Ru vacancy", "activation_energy_eV": {"r²SCAN": 5.26, "PBEsol": 5.55, "RPBE": 4.9}}, "along [2-1-10]": {"carried_in_r²SCAN_by": "Mo in place of Ru, with one Ru vacancy", "activation_energy_eV": {"r²SCAN": 3.71, "PBEsol": 3.94, "RPBE": 3.49}}, "along [01-10]": {"carried_in_r²SCAN_by": "Mo in place of Ru, with one Ru vacancy", "activation_energy_eV": {"r²SCAN": 3.71, "PBEsol": 3.94, "RPBE": 3.49}}, "segregation_energy_eV_negative_if_bound": {"r²SCAN": -0.54, "PBEsol": -0.5, "RPBE": -0.47}, "easiest_top_over_the_lowest_state_in_the_perfect_crystal_eV": {"r²SCAN": 3.17, "PBEsol": 3.43, "RPBE": 3.02}, "easiest_direction_less_the_perfect_crystal_eV": {"r²SCAN": -1.55, "PBEsol": -1.62, "RPBE": -1.41}, "agreement": "The methods agree on the sign. In r²SCAN, PBEsol and RPBE the activation energy is lower along the interface. They span 0.21 eV, or 13% of the largest.", "with_the_segregation_energy_counted": {"about": "That difference plus the segregation energy is the change in the activation energy of the flux of Mo, while it's dilute and in equilibrium with the perfect crystal. A strongly bound one soon fills its sites, and then gains less.", "easiest_direction_less_the_perfect_crystal_eV": {"r²SCAN": -2.09, "PBEsol": -2.12, "RPBE": -1.88}, "agreement": "The methods agree on the sign. In r²SCAN, PBEsol and RPBE that flux has a lower activation energy along the interface. They span 0.24 eV, or 11% of the largest."}, "log10_rates": {"about": "The common logarithm of (kT/h) exp(−E/kT), per second, with that activation energy as E. The prefactor is assumed, and entropies and correlation are left out, so it may be off by a few powers of ten.", "at_100_C": {"easiest direction": {"r²SCAN": -37.2, "PBEsol": -40.3, "RPBE": -34.2, "spread": 6.1}, "perfect crystal": {"r²SCAN": -58.2, "PBEsol": -62.1, "RPBE": -53.3, "spread": 8.8}}, "at_400_C": {"easiest direction": {"r²SCAN": -14.6, "PBEsol": -16.4, "RPBE": -13.0, "spread": 3.4}, "perfect crystal": {"r²SCAN": -26.2, "PBEsol": -28.4, "RPBE": -23.5, "spread": 4.9}}}}, "structures": {"of": "Mo in place of Ru, with one Ru vacancy, at the interface, relaxed in r²SCAN", "cell_A": [[13.5215, 0.0, 0.0], [-6.7608, 11.71, 0.0], [0.0, 0.0, 24.551]], "interface_at_z_A": 12.28, "symbols": "Si Si Si N N N N Si Si Si N N N N Si Si Si N N N N Si Si Si N N N N Si Si Si N N N N Si Si Si N N N N Ru Ru Ru Ru Ru Ru Ru Ru Ru Ru Ru Ru Ru Ru Ru Ru Ru Ru Ru Ru Ru Ru Ru Ru Ru Si Si Si N N N N Si Si Si N N N N Si Si Si N N N N Si Si Si N N N N Si Si Si N N N N Si Si Si N N N N Si Si Si N N N N Si Si Si N N N N Si Si Si N N N N Si Si Si N N N N Si Si Si N N N N Si Si Si N N N N Si Si Si N N N N Si Si Si N N N N Si Si Si N N N N Si Si Si N N N N Si Si Si N N N N Si Si Si N N N N Ru Ru Ru Ru Ru Ru Ru Ru Ru Ru Ru Ru Ru Ru Ru Ru Ru Ru Ru Ru Ru Ru Ru Ru Ru Ru Ru Ru Ru Ru Ru Ru Ru Ru Ru Ru Ru Ru Ru Ru Ru Ru Ru Ru Ru Ru Ru Ru Ru Ru Ru Ru Ru Ru Ru Ru Ru Ru Ru Ru Ru Ru Ru Ru Ru Ru Ru Ru Ru Ru Ru Ru Ru Ru Ru Ru Ru Ru Ru Ru Ru Ru Ru Ru Ru Ru Ru Ru Ru Ru Ru Ru Ru Ru Ru Ru Ru Ru Ru Ru Ru Ru Ru Ru Ru Ru Ru Ru Ru Ru Ru Ru Ru Ru Ru Ru Ru Ru Ru Ru Ru Ru Ru Mo", "lowest_form_A": [[5.56, 6.4, 21.94], [5.19, 9.4, 21.88], [2.72, 7.6, 21.95], [4.49, 7.79, 22.01], [11.28, 1.07, 21.82], [6.95, 1.43, 21.82], [2.04, 9.21, 21.82], [-1.22, 10.32, 21.88], [5.22, 1.65, 21.95], [-4.0, 11.5, 21.94], [4.5, 0.03, 22.01], [4.53, 5.0, 21.82], [0.17, 5.33, 21.82], [2.06, 1.39, 21.82], [-1.19, 2.46, 21.95], [-1.56, 5.52, 21.94], [9.54, 3.7, 21.88], [-2.23, 3.9, 22.01], [-2.26, 8.89, 21.8], [6.95, 9.22, 21.8], [8.83, 5.32, 21.8], [7.97, 1.47, 23.22], [1.5, 10.07, 23.22], [10.8, 0.17, 23.22], [9.01, 0.0, 23.22], [2.04, 6.82, 23.37], [6.61, 6.43, 23.38], [4.72, 10.33, 23.2], [1.08, 5.34, 23.28], [1.6, 2.17, 23.28], [4.08, 4.2, 23.28], [2.25, 3.9, 23.21], [-4.5, 10.58, 23.38], [-0.18, 10.26, 23.2], [4.88, 2.63, 23.37], [7.9, 9.18, 23.23], [8.38, 6.16, 23.23], [-2.76, 8.08, 23.23], [-4.51, 7.81, 23.18], [8.97, 2.83, 23.2], [-0.17, 2.26, 23.37], [-2.11, 6.41, 23.38], [4.95, 10.17, 0.68], [10.39, 0.82, 0.84], [9.0, 3.11, 0.68], [7.59, 5.4, 0.71], [6.31, 7.77, 0.62], [-5.88, 10.24, 0.71], [-0.46, 0.89, 0.66], [-1.81, 3.14, 0.74], [-3.13, 5.49, 0.62], [-4.51, 7.81, 0.79], [-3.19, 10.16, 0.62], [2.24, 0.79, 0.64], [0.85, 3.18, 0.82], [-0.44, 5.47, 0.64], [-1.72, 7.78, 0.71], [-0.43, 10.15, 0.68], [4.94, 0.76, 0.74], [3.58, 3.05, 0.82], [2.33, 5.48, 0.82], [1.0, 7.76, 0.66], [2.27, 10.11, 0.84], [7.61, 0.78, 0.84], [6.22, 3.07, 0.66], [4.96, 5.45, 0.64], [3.63, 7.81, 0.74], [5.66, 6.37, 13.27], [5.34, 9.51, 13.32], [2.9, 7.54, 13.33], [4.66, 7.87, 13.36], [11.38, 1.17, 13.33], [6.85, 1.35, 13.3], [2.19, 9.1, 13.32], [-1.11, 10.16, 13.29], [5.13, 1.53, 13.32], [-4.02, 11.42, 13.29], [-2.22, 11.54, 13.36], [4.53, 5.03, 13.22], [0.2, 5.34, 13.22], [2.14, 1.37, 13.23], [-1.1, 2.52, 13.34], [-1.55, 5.58, 13.27], [9.54, 3.58, 13.1], [11.33, 3.91, 13.2], [-2.12, 8.76, 13.21], [7.04, 9.32, 13.24], [8.82, 5.21, 13.17], [7.98, 1.4, 14.59], [1.63, 10.05, 14.63], [10.8, 0.23, 14.64], [9.06, -0.01, 14.54], [2.31, 6.69, 14.73], [6.62, 6.32, 14.71], [4.78, 10.34, 14.71], [1.24, 5.3, 14.62], [1.63, 2.28, 14.64], [4.02, 4.1, 14.61], [2.29, 3.89, 14.52], [-4.47, 10.62, 14.75], [-0.12, 10.21, 14.7], [4.7, 2.48, 14.71], [8.04, 9.2, 14.64], [8.35, 6.13, 14.6], [-2.71, 7.94, 14.62], [-4.46, 7.76, 14.54], [9.04, 2.82, 14.62], [-0.11, 2.48, 14.75], [-2.02, 6.36, 14.74], [5.59, 6.35, 16.12], [5.26, 9.41, 16.12], [2.79, 7.6, 16.14], [4.55, 7.79, 16.1], [11.31, 1.04, 16.12], [7.02, 1.44, 16.08], [2.08, 9.22, 16.12], [-1.17, 10.26, 16.11], [5.26, 1.61, 16.13], [-3.96, 11.51, 16.15], [4.56, -0.01, 16.1], [4.55, 4.92, 16.09], [0.26, 5.33, 16.1], [2.07, 1.41, 16.11], [-1.17, 2.45, 16.15], [-1.5, 5.49, 16.14], [9.55, 3.68, 16.06], [11.31, 3.87, 16.08], [-2.21, 8.82, 16.08], [7.02, 9.22, 16.09], [8.82, 5.3, 16.07], [8.0, 1.42, 17.52], [1.57, 10.08, 17.54], [10.8, 0.18, 17.54], [9.04, -0.01, 17.52], [2.27, 6.76, 17.58], [6.57, 6.34, 17.57], [4.77, 10.28, 17.55], [1.24, 5.32, 17.54], [1.57, 2.27, 17.54], [4.04, 4.08, 17.53], [2.28, 3.89, 17.52], [-4.49, 10.66, 17.58], [-0.19, 10.25, 17.55], [4.77, 2.47, 17.57], [8.0, 9.22, 17.53], [8.33, 6.17, 17.51], [-2.72, 7.98, 17.52], [-4.48, 7.79, 17.5], [9.04, 2.86, 17.52], [-0.19, 2.44, 17.59], [-1.99, 6.36, 17.57], [5.57, 6.37, 19.01], [5.24, 9.41, 18.99], [2.77, 7.61, 19.03], [4.53, 7.79, 19.02], [11.3, 1.02, 18.98], [7.0, 1.45, 18.97], [2.03, 9.22, 18.98], [-1.2, 10.28, 18.98], [5.24, 1.61, 19.02], [-3.99, 11.51, 19.03], [4.52, -0.0, 19.02], [4.54, 4.93, 18.98], [0.24, 5.34, 18.98], [2.04, 1.41, 18.99], [-1.19, 2.47, 19.03], [-1.52, 5.51, 19.02], [9.53, 3.7, 18.97], [-2.23, 3.89, 19.02], [-2.22, 8.83, 18.96], [7.0, 9.24, 18.96], [8.8, 5.31, 18.96], [7.98, 1.44, 20.4], [1.54, 10.09, 20.41], [10.78, 0.18, 20.41], [9.02, -0.0, 20.44], [2.25, 6.76, 20.47], [6.55, 6.37, 20.46], [4.74, 10.27, 20.42], [1.22, 5.33, 20.42], [1.55, 2.28, 20.42], [4.02, 4.09, 20.41], [2.26, 3.9, 20.44], [-4.5, 10.66, 20.47], [-0.22, 10.28, 20.42], [4.75, 2.48, 20.46], [7.98, 9.23, 20.4], [8.31, 6.19, 20.39], [-2.74, 7.99, 20.39], [-4.5, 7.8, 20.41], [9.03, 2.86, 20.41], [-0.21, 2.46, 20.47], [-2.02, 6.38, 20.46], [3.62, 10.95, 2.87], [8.99, 1.58, 2.87], [7.64, 3.89, 2.76], [6.31, 6.27, 2.85], [4.98, 8.61, 2.74], [6.29, 10.95, 2.76], [11.73, 1.58, 2.79], [10.33, 3.92, 2.75], [9.0, 6.21, 2.76], [7.62, 8.62, 2.76], [-4.5, 10.92, 2.84], [0.91, 1.55, 2.78], [-0.5, 3.95, 2.81], [-1.84, 6.24, 2.85], [-3.12, 8.62, 2.76], [-1.81, 10.91, 2.74], [3.59, 1.52, 2.81], [2.25, 3.91, 2.82], [0.87, 6.25, 2.78], [-0.44, 8.59, 2.77], [0.89, 10.91, 2.87], [6.28, 1.58, 2.79], [4.96, 3.93, 2.78], [3.65, 6.27, 2.81], [2.25, 8.57, 2.79], [4.96, 10.15, 4.93], [10.36, 0.81, 4.96], [9.0, 3.15, 4.93], [7.65, 5.47, 4.92], [6.29, 7.83, 4.92], [7.63, 10.16, 4.91], [-0.47, 0.79, 4.93], [11.69, 3.13, 4.94], [10.34, 5.46, 4.93], [-4.53, 7.82, 4.91], [-3.16, 10.16, 4.92], [2.23, 0.79, 4.91], [0.87, 3.13, 4.93], [-0.47, 5.48, 4.93], [-1.82, 7.83, 4.91], [-0.49, 10.15, 4.93], [4.94, 0.78, 4.94], [3.6, 3.12, 4.93], [2.23, 5.49, 4.93], [0.88, 7.82, 4.94], [2.24, 10.15, 4.94], [7.63, 0.79, 4.94], [6.29, 3.13, 4.93], [4.94, 5.47, 4.91], [3.59, 7.83, 4.94], [3.57, 10.94, 7.1], [8.99, 1.58, 7.11], [7.65, 3.91, 7.07], [6.29, 6.26, 7.08], [4.91, 8.61, 7.08], [6.27, 10.95, 7.07], [11.71, 1.58, 7.12], [10.34, 3.9, 7.08], [9.0, 6.28, 7.06], [7.64, 8.6, 7.04], [-4.54, 10.95, 7.08], [0.87, 1.59, 7.1], [-0.48, 3.9, 7.12], [-1.83, 6.28, 7.09], [-3.18, 8.61, 7.04], [-1.82, 10.96, 7.07], [3.58, 1.6, 7.1], [2.22, 3.92, 7.06], [0.88, 6.26, 7.1], [-0.48, 8.62, 7.08], [0.87, 10.95, 7.1], [6.28, 1.6, 7.11], [4.92, 3.91, 7.09], [3.55, 6.26, 7.1], [2.21, 8.6, 7.1], [4.91, 10.17, 9.21], [10.34, 0.8, 9.24], [9.03, 3.17, 9.23], [7.7, 5.47, 9.16], [6.29, 7.84, 9.15], [7.58, 10.12, 9.15], [-0.46, 0.78, 9.25], [-1.86, 3.13, 9.28], [10.31, 5.46, 9.17], [-4.54, 7.84, 9.19], [-3.18, 10.17, 9.15], [2.21, 0.83, 9.17], [0.84, 3.12, 9.3], [-0.48, 5.46, 9.18], [-1.87, 7.9, 9.16], [-0.47, 10.17, 9.22], [4.92, 0.88, 9.21], [3.59, 3.16, 9.28], [2.18, 5.5, 9.28], [0.82, 7.82, 9.25], [2.2, 10.16, 9.23], [7.63, 0.81, 9.21], [6.3, 3.18, 9.25], [4.89, 5.46, 9.15], [3.51, 7.79, 9.22], [3.5, 10.94, 11.27], [9.02, 1.58, 11.3], [7.7, 4.03, 11.35], [6.31, 6.28, 11.08], [4.87, 8.49, 11.23], [6.32, 10.89, 11.32], [11.7, 1.38, 11.3], [7.58, 8.58, 11.32], [-4.55, 10.9, 11.12], [0.93, 1.52, 11.39], [-0.5, 3.9, 11.44], [-1.89, 6.3, 11.12], [-3.16, 8.68, 11.32], [-1.9, 11.08, 11.22], [3.52, 1.68, 11.4], [2.16, 3.92, 11.28], [0.79, 6.23, 11.37], [-0.6, 8.55, 11.36], [0.92, 11.03, 11.28], [6.4, 1.67, 11.28], [4.95, 4.0, 11.35], [3.52, 6.17, 11.39], [2.09, 8.66, 11.3], [9.04, 6.25, 11.38]], "top_of_the_easiest_route_A": [[5.56, 6.4, 21.94], [5.19, 9.4, 21.88], [2.72, 7.6, 21.95], [4.49, 7.79, 22.01], [11.28, 1.07, 21.82], [6.95, 1.43, 21.82], [2.04, 9.21, 21.82], [-1.22, 10.32, 21.88], [5.22, 1.65, 21.95], [-4.0, 11.5, 21.94], [4.5, 0.03, 22.01], [4.53, 5.0, 21.82], [0.17, 5.33, 21.82], [2.06, 1.39, 21.82], [-1.19, 2.46, 21.95], [-1.56, 5.52, 21.94], [9.54, 3.7, 21.88], [-2.23, 3.9, 22.01], [-2.26, 8.89, 21.8], [6.95, 9.22, 21.8], [8.83, 5.32, 21.8], [7.97, 1.47, 23.22], [1.5, 10.07, 23.22], [10.8, 0.17, 23.22], [9.01, 0.0, 23.22], [2.04, 6.82, 23.37], [6.61, 6.43, 23.38], [4.72, 10.33, 23.2], [1.08, 5.34, 23.28], [1.6, 2.17, 23.28], [4.08, 4.2, 23.28], [2.25, 3.9, 23.21], [-4.5, 10.58, 23.38], [-0.18, 10.26, 23.2], [4.88, 2.63, 23.37], [7.9, 9.18, 23.23], [8.38, 6.16, 23.23], [-2.76, 8.08, 23.23], [-4.51, 7.81, 23.18], [8.97, 2.83, 23.2], [-0.17, 2.26, 23.37], [-2.11, 6.41, 23.38], [4.95, 10.17, 0.68], [10.39, 0.82, 0.84], [9.0, 3.11, 0.68], [7.59, 5.4, 0.71], [6.31, 7.77, 0.62], [-5.88, 10.24, 0.71], [-0.46, 0.89, 0.66], [-1.81, 3.14, 0.74], [-3.13, 5.49, 0.62], [-4.51, 7.81, 0.79], [-3.19, 10.16, 0.62], [2.24, 0.79, 0.64], [0.85, 3.18, 0.82], [-0.44, 5.47, 0.64], [-1.72, 7.78, 0.71], [-0.43, 10.15, 0.68], [4.94, 0.76, 0.74], [3.58, 3.05, 0.82], [2.33, 5.48, 0.82], [1.0, 7.76, 0.66], [2.27, 10.11, 0.84], [7.61, 0.78, 0.84], [6.22, 3.07, 0.66], [4.96, 5.45, 0.64], [3.63, 7.81, 0.74], [5.68, 6.38, 13.28], [5.33, 9.54, 13.31], [2.92, 7.56, 13.33], [4.68, 7.88, 13.36], [11.35, 1.22, 13.33], [6.85, 1.4, 13.3], [2.2, 9.13, 13.32], [-1.11, 10.18, 13.29], [5.13, 1.56, 13.31], [-4.02, 11.45, 13.28], [-2.22, 11.57, 13.35], [4.53, 5.05, 13.22], [0.21, 5.39, 13.22], [2.13, 1.4, 13.23], [-1.11, 2.55, 13.34], [-1.52, 5.63, 13.24], [9.54, 3.68, 13.11], [11.34, 3.96, 13.21], [-2.13, 8.79, 13.22], [7.04, 9.37, 13.23], [8.88, 5.29, 13.35], [7.98, 1.44, 14.59], [1.63, 10.08, 14.62], [10.79, 0.26, 14.63], [9.05, 0.01, 14.54], [2.32, 6.72, 14.73], [6.61, 6.35, 14.75], [4.78, 10.37, 14.71], [1.24, 5.33, 14.62], [1.62, 2.3, 14.63], [4.02, 4.13, 14.61], [2.28, 3.92, 14.51], [-4.48, 10.65, 14.75], [-0.12, 10.23, 14.7], [4.7, 2.5, 14.71], [8.02, 9.25, 14.64], [8.34, 6.19, 14.72], [-2.71, 7.98, 14.63], [-4.47, 7.8, 14.55], [9.04, 2.85, 14.62], [-0.12, 2.5, 14.74], [-2.01, 6.4, 14.72], [5.57, 6.38, 16.15], [5.26, 9.44, 16.12], [2.78, 7.62, 16.14], [4.54, 7.82, 16.11], [11.3, 1.06, 16.11], [7.02, 1.46, 16.08], [2.07, 9.24, 16.11], [-1.17, 10.28, 16.11], [5.26, 1.64, 16.13], [-3.96, 11.54, 16.15], [4.56, 0.01, 16.1], [4.54, 4.94, 16.1], [0.26, 5.35, 16.09], [2.07, 1.44, 16.11], [-1.17, 2.48, 16.14], [-1.5, 5.51, 16.13], [9.54, 3.7, 16.07], [11.31, 3.9, 16.08], [-2.22, 8.85, 16.08], [7.02, 9.25, 16.09], [8.82, 5.32, 16.14], [8.0, 1.44, 17.52], [1.57, 10.1, 17.54], [10.8, 0.2, 17.54], [9.04, 0.0, 17.52], [2.26, 6.77, 17.58], [6.56, 6.36, 17.59], [4.77, 10.3, 17.55], [1.24, 5.34, 17.54], [1.56, 2.29, 17.54], [4.03, 4.09, 17.53], [2.28, 3.91, 17.52], [-4.49, 10.68, 17.58], [-0.2, 10.27, 17.55], [4.77, 2.49, 17.57], [8.0, 9.24, 17.53], [8.32, 6.19, 17.56], [-2.72, 7.99, 17.52], [-4.48, 7.81, 17.51], [9.04, 2.87, 17.53], [-0.2, 2.46, 17.58], [-1.99, 6.38, 17.56], [5.56, 6.38, 19.02], [5.24, 9.42, 18.99], [2.76, 7.62, 19.03], [4.52, 7.81, 19.03], [11.3, 1.04, 18.98], [7.0, 1.46, 18.96], [2.03, 9.23, 18.98], [-1.2, 10.29, 18.98], [5.24, 1.62, 19.02], [-3.99, 11.53, 19.02], [4.52, 0.01, 19.02], [4.53, 4.94, 18.98], [0.24, 5.35, 18.98], [2.03, 1.42, 18.99], [-1.19, 2.48, 19.02], [-1.52, 5.52, 19.01], [9.53, 3.71, 18.98], [-2.23, 3.91, 19.02], [-2.22, 8.84, 18.96], [7.0, 9.26, 18.96], [8.79, 5.32, 18.98], [7.98, 1.44, 20.4], [1.53, 10.1, 20.41], [10.78, 0.18, 20.41], [9.02, 0.0, 20.44], [2.25, 6.76, 20.47], [6.55, 6.38, 20.47], [4.74, 10.28, 20.42], [1.22, 5.33, 20.42], [1.54, 2.29, 20.42], [4.02, 4.1, 20.42], [2.26, 3.91, 20.44], [-4.5, 10.67, 20.47], [-0.22, 10.28, 20.42], [4.75, 2.49, 20.46], [7.98, 9.24, 20.4], [8.3, 6.2, 20.4], [-2.74, 7.99, 20.39], [-4.5, 7.81, 20.42], [9.03, 2.87, 20.41], [-0.21, 2.46, 20.47], [-2.02, 6.38, 20.46], [3.63, 10.94, 2.86], [8.99, 1.58, 2.86], [7.65, 3.89, 2.78], [6.31, 6.27, 2.84], [4.98, 8.6, 2.74], [6.3, 10.95, 2.76], [11.73, 1.58, 2.79], [10.34, 3.92, 2.75], [9.01, 6.2, 2.76], [7.62, 8.61, 2.76], [-4.5, 10.92, 2.84], [0.91, 1.55, 2.78], [-0.5, 3.94, 2.82], [-1.84, 6.24, 2.85], [-3.12, 8.61, 2.77], [-1.81, 10.9, 2.74], [3.59, 1.51, 2.81], [2.25, 3.91, 2.82], [0.87, 6.24, 2.78], [-0.44, 8.59, 2.77], [0.89, 10.9, 2.86], [6.28, 1.57, 2.78], [4.96, 3.93, 2.78], [3.65, 6.27, 2.81], [2.25, 8.56, 2.79], [4.96, 10.13, 4.92], [10.37, 0.79, 4.93], [9.0, 3.14, 4.93], [7.66, 5.46, 4.91], [6.29, 7.82, 4.93], [7.64, 10.15, 4.91], [-0.46, 0.78, 4.92], [11.68, 3.13, 4.96], [10.35, 5.45, 4.94], [-4.52, 7.8, 4.91], [-3.16, 10.15, 4.92], [2.24, 0.78, 4.91], [0.87, 3.12, 4.93], [-0.47, 5.47, 4.93], [-1.81, 7.81, 4.92], [-0.48, 10.14, 4.92], [4.94, 0.78, 4.93], [3.6, 3.12, 4.93], [2.24, 5.48, 4.93], [0.89, 7.8, 4.93], [2.25, 10.13, 4.93], [7.62, 0.77, 4.92], [6.29, 3.12, 4.93], [4.95, 5.47, 4.91], [3.6, 7.82, 4.94], [3.59, 10.92, 7.08], [9.01, 1.51, 7.04], [7.64, 3.92, 7.04], [6.31, 6.24, 7.08], [4.93, 8.58, 7.07], [6.29, 10.92, 7.07], [11.71, 1.54, 7.09], [10.36, 3.93, 7.11], [9.04, 6.26, 7.04], [7.66, 8.57, 7.05], [-4.53, 10.94, 7.07], [0.87, 1.58, 7.09], [-0.48, 3.89, 7.12], [-1.86, 6.25, 7.1], [-3.18, 8.6, 7.04], [-1.81, 10.96, 7.07], [3.58, 1.59, 7.1], [2.22, 3.91, 7.05], [0.89, 6.25, 7.09], [-0.46, 8.61, 7.06], [0.87, 10.93, 7.08], [6.29, 1.58, 7.08], [4.92, 3.9, 7.09], [3.57, 6.24, 7.1], [2.22, 8.57, 7.09], [4.93, 10.14, 9.21], [10.35, 0.75, 9.23], [8.92, 3.02, 9.07], [7.82, 5.46, 9.2], [6.31, 7.81, 9.15], [7.62, 10.09, 9.14], [-0.45, 0.75, 9.24], [-1.82, 3.06, 9.25], [10.09, 4.68, 10.4], [-4.49, 7.79, 9.2], [-3.18, 10.18, 9.14], [2.22, 0.83, 9.16], [0.84, 3.11, 9.29], [-0.47, 5.46, 9.17], [-1.83, 7.93, 9.14], [-0.48, 10.15, 9.21], [4.93, 0.87, 9.21], [3.58, 3.16, 9.28], [2.17, 5.49, 9.28], [0.82, 7.81, 9.24], [2.21, 10.14, 9.21], [7.64, 0.79, 9.2], [6.28, 3.17, 9.22], [4.93, 5.45, 9.15], [3.52, 7.77, 9.22], [3.52, 10.89, 11.27], [9.02, 1.51, 11.27], [7.71, 3.94, 11.28], [6.37, 6.26, 11.1], [4.88, 8.46, 11.22], [6.32, 10.88, 11.32], [11.7, 1.35, 11.3], [7.58, 8.59, 11.32], [-4.55, 10.92, 11.11], [0.92, 1.52, 11.39], [-0.55, 3.91, 11.41], [-1.93, 6.34, 11.06], [-3.14, 8.68, 11.3], [-1.91, 11.08, 11.22], [3.51, 1.68, 11.4], [2.15, 3.92, 11.28], [0.78, 6.24, 11.36], [-0.57, 8.59, 11.35], [0.92, 11.0, 11.26], [6.42, 1.66, 11.27], [4.95, 4.0, 11.34], [3.52, 6.16, 11.38], [2.1, 8.64, 11.29], [8.88, 6.42, 11.74]]}, "run_times": ["search for forms and paths on the learned potential PET-MAD, 26 runs (95 to 319 atoms): 2 to 3,788 s each on 8 vCPUs (AMD EPYC, AMD EPYC 9755, Intel Xeon).", "search for forms and paths on the learned potential PET-MAD, 3 runs (317 to 319 atoms): 87 to 27,095 s each on 16 vCPUs (AMD EPYC, AMD EPYC 9755).", "force constants on the learned potential PET-MAD, from which DFT's optimiser starts, 29 runs (317 to 319 atoms): 131 to 1,114 s each on 8 vCPUs (AMD EPYC, AMD EPYC 9755, Intel Xeon).", "r²SCAN relaxations of forms, paths and saddles in the DFT code, 30 runs (317 to 319 atoms): 23 to 309 s each on one H100.", "r²SCAN single point, with a search for lower electronic states, in the DFT code, 17 runs (317 to 319 atoms): 104 to 141 s each on one H100.", "PBEsol stresses of the perfect crystal, for its lattice, in the DFT code (2 atoms): 13 s on 16 vCPUs (AMD EPYC).", "PBEsol single point, with a search for lower electronic states, in the DFT code, 7 runs (317 to 319 atoms): 54 to 59 s each on one H100.", "RPBE stresses of the perfect crystal, for its lattice, in the DFT code (2 atoms): 13 s on 16 vCPUs (AMD EPYC).", "RPBE single point, with a search for lower electronic states, in the DFT code, 7 runs (317 to 319 atoms): 58 to 71 s each on one H100.", "r²SCAN single point, with a search for lower electronic states, in the DFT code (318 atoms): 100 s on one H200.", "PBEsol single point, with a search for lower electronic states, in the DFT code (318 atoms): 60 s on one H200.", "RPBE single point, with a search for lower electronic states, in the DFT code (318 atoms): 60 s on one H200.", "r²SCAN relaxations of forms, paths and saddles in the DFT code, 21 runs (95 to 96 atoms): 152 to 2,478 s each on 8 vCPUs (AMD EPYC, Intel Xeon).", "r²SCAN single point, with a search for lower electronic states, in the DFT code, 11 runs (95 to 96 atoms): 584 to 2,020 s each on 8 vCPUs (AMD EPYC, AMD EPYC 9755, Intel Xeon).", "PBEsol single point, with a search for lower electronic states, in the DFT code, 5 runs (95 to 96 atoms): 355 to 1,407 s each on 8 vCPUs (AMD EPYC, Intel Xeon).", "RPBE single point, with a search for lower electronic states, in the DFT code, 5 runs (95 to 96 atoms): 338 to 1,329 s each on 8 vCPUs (AMD EPYC, Intel Xeon)."]}